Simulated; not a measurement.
{"property": "wetting of a surface by a metal: the energies of its first pseudomorphic layers", "metal": "Re", "substrate": "W(110)", "series": ["Whole layers on W(110), by the metal", "Whole layers of Re, by the substrate"], "slab": "The slab was cut from the bulk crystal, and its lowest 2 atoms are held. Its cell has 8 atoms.", "method": "Plane-wave PAW DFT, with a dipole correction, a 17×15 k-mesh and 0.15 eV of Gaussian smearing, from which the energies are extrapolated to none. r²SCAN+rVV10 (cutoff 450 eV) chose the structures. PBEsol (420 eV), rev-vdW-DF2 (420 eV) and RPBE (420 eV) relaxed those again wherever they give a value, with no wider search. Each of these has its own lattice constant. In the DFT code each final energy had a search for lower electronic states with collinear spins, which doesn't try every magnetic order. There is no spin–orbit, zero-point or thermal term, and no vibrations were calculated. The free atom is in each method's lowest state, which needn't be the real atom's.", "search": "Each layer has one atom in the face's smallest cell. It was relaxed from each deep hollow of the best stack so far. Each method then relaxed the best again from a shifted start with no symmetry, while the other places may be saddles. The buried layer began as the first, with its atom and the substrate's top one swapped. The face's smallest cell allows nothing with a longer period, such as a slightly denser or looser layer, a dislocation, a ripple, or an alloy or antiferromagnetic order within a layer, any of which could lie lower. The clean face is unreconstructed too, which favours wetting where the real one reconstructs.", "definitions": "A layer's energy is the best stack's with it less the best without it, for each atom, over the unstrained bulk metal. If the first is negative, a whole layer is lower than large islands on this bare surface, so the metal wets it in equilibrium. If it's positive, this pseudomorphic layer alone doesn't wet.", "known_errors": "This method missed our own mark against measurements. In r²SCAN+rVV10 the first layer's sign gave the observed growth in 29 of 35 pairs, and wrongly said 'wets' in 1 and 'does not wet' in 5, while guessing that metals alone are wetted gets 29. Most of the latter misses are cobalt's. Real growth needn't be in equilibrium, and no nitride or carbide was among those pairs. On twelve of their own faces, metals' layers, which should be zero, were within 0.04 eV of it (about 1% of their cohesive energies). The smallest cell can hold a layer that isn't stable. Growing a stack layer by layer can miss a lower one. ", "layers'_energies_over_the_bulk_metal_eV": {"layer 1": {"r²SCAN+rVV10": -0.02, "PBEsol": 0.05, "rev-vdW-DF2": 0.04, "RPBE": 0.01}, "layer 2": {"r²SCAN+rVV10": 0.19, "PBEsol": 0.21, "rev-vdW-DF2": 0.21, "RPBE": 0.19}, "layer 3": {"r²SCAN+rVV10": 0.22, "PBEsol": 0.23, "rev-vdW-DF2": 0.22, "RPBE": 0.22}}, "agreement_on_the_sign": {"layer 1": "too close to tell, as a value is within 0.04 eV of zero", "layer 2": "all 4 methods agree", "layer 3": "all 4 methods agree"}, "first_layer's_change_of_the_surface_energy_J_per_m2": {"r²SCAN+rVV10": -0.04, "PBEsol": 0.13, "rev-vdW-DF2": 0.09, "RPBE": 0.02}, "first_layer's_binding_against_free_atoms_eV": {"r²SCAN+rVV10": 7.98, "PBEsol": 8.73, "rev-vdW-DF2": 8.04, "RPBE": 7.04}, "first_layer_buried_under_the_substrate's_top_layer_over_lying_on_it_eV": {"r²SCAN+rVV10": 0.26, "PBEsol": 0.25, "rev-vdW-DF2": 0.26, "RPBE": 0.27}, "free_atom's_unpaired_electrons": {"r²SCAN+rVV10": 5.0, "PBEsol": 5.0, "rev-vdW-DF2": 5.0, "RPBE": 5.0}, "bulk_metal_cohesive_energy_eV": {"r²SCAN+rVV10": 7.96, "PBEsol": 8.79, "rev-vdW-DF2": 8.08, "RPBE": 7.04}, "in_r²SCAN+rVV10": {"surface_cell_ang": [[2.738, 0.0], [1.825, 2.581]], "bulk_metal": "hcp, with a = 2.752 Å and c = 4.453 Å", "principal_strains_of_the_layers_percent": {"against its own hcp (0001)": [14.9, -6.2], "against bcc (110) at the same volume per atom": [2.7, 2.7]}, "clean_slab": {"work_function_eV": 4.96}, "with 1 layer": {"neighbours_beneath_from_the_first_layer_up": ["2 W at 2.62 Å and 2 W at 3.06 Å, and straight above W at a depth of 4.34 Å"], "bader_charges_from_the_first_layer_up_e": [-0.28], "Hirshfeld_moments_from_the_first_layer_up_muB": [0.0], "top_layer's_d_band_centre_within_-10_to_8_eV_of_the_Fermi_level_eV": -0.92, "work_function_eV": 5.05, "atoms_ang": ["W 0.000 0.000 2.000", "W 0.913 1.291 4.236", "W 0.001 0.001 6.476", "W 0.914 1.292 8.710", "W 0.003 0.002 10.949", "W 0.916 1.293 13.180", "W 0.004 0.003 15.417", "W 0.917 1.294 17.672", "Re 1.830 2.584 19.757"]}, "with 2 layers": {"neighbours_beneath_from_the_first_layer_up": ["2 W at 2.70 Å and 2 W at 3.13 Å, and straight above W at a depth of 4.43 Å", "1 Re at 2.58 Å and 2 Re at 2.64 Å"], "bader_charges_from_the_first_layer_up_e": [-0.08, -0.08], "Hirshfeld_moments_from_the_first_layer_up_muB": [0.0, 0.0], "top_layer's_d_band_centre_within_-10_to_8_eV_of_the_Fermi_level_eV": -0.65, "work_function_eV": 4.89, "atoms_ang": ["W 0.000 0.000 2.000", "W 0.913 1.291 4.236", "W 0.001 0.000 6.475", "W 0.915 1.291 8.710", "W 0.004 0.000 10.947", "W 0.919 1.290 13.181", "W 0.005 0.002 15.416", "W 0.902 1.305 17.653", "Re 1.818 2.593 19.842", "Re 3.241 3.523 21.863"]}, "with 3 layers": {"neighbours_beneath_from_the_first_layer_up": ["2 W at 2.70 Å, 1 W at 3.11 Å and 1 W at 3.14 Å, and straight above W at a depth of 4.42 Å", "2 Re at 2.69 Å and 1 Re at 2.81 Å", "1 Re at 2.63 Å and 2 Re at 2.64 Å, and straight above W at a depth of 8.59 Å"], "bader_charges_from_the_first_layer_up_e": [-0.22, 0.11, -0.08], "Hirshfeld_moments_from_the_first_layer_up_muB": [0.0, 0.0, 0.0], "top_layer's_d_band_centre_within_-10_to_8_eV_of_the_Fermi_level_eV": -0.68, "work_function_eV": 4.92, "atoms_ang": ["W 0.000 0.000 2.000", "W 0.913 1.291 4.236", "W 0.001 -0.001 6.476", "W 0.914 1.289 8.710", "W 0.002 -0.002 10.949", "W 0.916 1.288 13.182", "W 0.007 -0.005 15.420", "W 0.927 1.281 17.651", "Re 1.821 2.583 19.841", "Re 2.400 4.113 21.977", "Re 6.516 5.072 24.009"]}, "with the buried layer": {"top_atoms_ang": ["W 0.912 1.297 13.179", "W -0.001 0.007 15.416", "Re 0.912 1.300 17.628", "W 1.825 2.590 19.720"]}}, "run_times": ["r²SCAN+rVV10 relaxation of a bulk metal in the DFT code, 2 runs (1 to 2 atoms): 9 to 15 s each on 8 vCPUs (AMD EPYC).", "r²SCAN+rVV10 relaxation of a clean slab (8 atoms): 81 s on 16 vCPUs (AMD EPYC).", "r²SCAN+rVV10 relaxation of whole layers, with the search for lower states, in the DFT code, 9 runs (9 to 11 atoms): 185 to 453 s each on 8 vCPUs (AMD EPYC).", "r²SCAN+rVV10 relaxation of whole layers from a shifted start, with no symmetry, in the DFT code, 4 runs (9 to 11 atoms): 55 to 104 s each on 8 vCPUs (AMD EPYC).", "PBEsol relaxation of a bulk metal in the DFT code, 2 runs (1 to 2 atoms): 8 to 9 s each on 8 vCPUs (AMD EPYC).", "PBEsol relaxation of a clean slab (8 atoms): 12 s on 16 vCPUs (AMD EPYC).", "PBEsol relaxation of whole layers, with the search for lower states, in the DFT code, 4 runs (9 to 11 atoms): 81 to 149 s each on 8 vCPUs (AMD EPYC).", "PBEsol relaxation of whole layers from a shifted start, with no symmetry, in the DFT code, 4 runs (9 to 11 atoms): 29 to 62 s each on 8 vCPUs (AMD EPYC).", "rev-vdW-DF2 relaxation of a bulk metal in the DFT code, 2 runs (1 to 2 atoms): 11 to 12 s each on 8 vCPUs (AMD EPYC).", "rev-vdW-DF2 relaxation of a clean slab (8 atoms): 13 s on 16 vCPUs (AMD EPYC).", "rev-vdW-DF2 relaxation of whole layers, with the search for lower states, in the DFT code, 4 runs (9 to 11 atoms): 84 to 166 s each on 8 vCPUs (AMD EPYC).", "rev-vdW-DF2 relaxation of whole layers from a shifted start, with no symmetry, in the DFT code, 4 runs (9 to 11 atoms): 45 to 54 s each on 8 vCPUs (AMD EPYC).", "RPBE relaxation of a bulk metal in the DFT code, 2 runs (1 to 2 atoms): 7 to 8 s each on 8 vCPUs (AMD EPYC).", "RPBE relaxation of a clean slab (8 atoms): 15 s on 16 vCPUs (AMD EPYC).", "RPBE relaxation of whole layers, with the search for lower states, in the DFT code, 4 runs (9 to 11 atoms): 78 to 185 s each on 8 vCPUs (AMD EPYC).", "RPBE relaxation of whole layers from a shifted start, with no symmetry, in the DFT code, 4 runs (9 to 11 atoms): 36 to 58 s each on 8 vCPUs (AMD EPYC).", "r²SCAN+rVV10 single point of a clean slab, with the search for lower states, in the DFT code (8 atoms): 69 s on 16 vCPUs (AMD EPYC).", "r²SCAN+rVV10 states of a free atom in the DFT code (1 atoms): 34 s on 8 vCPUs (AMD EPYC).", "PBEsol single point of a clean slab, with the search for lower states, in the DFT code (8 atoms): 36 s on 16 vCPUs (AMD EPYC).", "PBEsol states of a free atom in the DFT code (1 atoms): 11 s on 8 vCPUs (AMD EPYC).", "rev-vdW-DF2 single point of a clean slab, with the search for lower states, in the DFT code (8 atoms): 37 s on 16 vCPUs (AMD EPYC).", "rev-vdW-DF2 states of a free atom in the DFT code (1 atoms): 17 s on 8 vCPUs (AMD EPYC).", "RPBE single point of a clean slab, with the search for lower states, in the DFT code (8 atoms): 39 s on 16 vCPUs (AMD EPYC).", "RPBE states of a free atom in the DFT code (1 atoms): 10 s on 8 vCPUs (AMD EPYC)."]}